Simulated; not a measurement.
{"material": "Fm-3m Al(100) on Pa-3 MgSe₂(100)", "family": "metals on semiconductors and insulators", "design": {"substrate": "MgSe2", "film": "Al", "fit": 1}, "method": "One abrupt interface between two stoichiometric slabs in vacuum, at 0 K, with the film strained to the substrate. Indices are on the axes of each space group's standard setting. Each crystal was relaxed beforehand in r²SCAN+rVV10 in VASP. The learned potential PET-MAD ranked its faces and endings, and with D3 chose the arrangement, and but for magnetic metals and some other magnets set the film's thinning and inner displacements and each slab's far face, which DFT holds as they are. r²SCAN+rVV10 in our DFT code (PAW, 480 eV, dipole correction) relaxed up to 6 Å on each side of the interface, and the same atoms of each slab alone, for up to three pairs of endings. The values are those of the pair with the highest work of separation less the cost of its two cuts, which is the potential's less what the bare slabs gain in DFT. Band edges are those of the unstrained bulk crystals in HSE06, plus any spin–orbit shift from r²SCAN in VASP, lined up by the atoms' potentials in each slab's middle, and followed to the interface along any field there.", "check_against_measurements": {"summary": "The barriers were compared with published measurements on 249 pairs, whatever face was measured and with a pair's two barriers related by its measured gap, and were 0.45 eV off for electrons and 0.53 for holes (root mean square), with the largest misses on wide gaps. Their differences between two substrates under one metal beat predicting none, though for electrons only narrowly without the gaps of over 5 eV, but those between two metals on one substrate didn't: they were 0.44 eV off against 0.38, though 70% of those measured at 0.2 eV or more had the right sign. The works were compared with those of 62 pairs, mostly from liquid drops on ceramics or glass and then raised by 28% (the median by which the solid metals' calculated surface energies exceed their liquids' measured surface tensions), and were 0.76 J/m² too high on average, most of all on nitrides, SiC and diamond, and their differences were worse than predicting none (1.04 against 0.54 J/m²). The dipole is unchecked. Where two metals' barriers were calculated to differ by 0.65 eV or more, the measured difference was typically a third of that, so a ranking of metals is the calculation's, and may not hold in real contacts. The 25 electron barriers that were calculated at 0.6 eV or less, with 1.5 eV or more for holes, were 0.5 eV too low on average. About a fifth of the library was added after this comparison: most of its magnets, ordered alloys and semimetals, every crystal of over 24 atoms, and those with Pr, Nd or a noble gas. Eleven electron barriers with those metals, seven of them Cr's, were then 0.77 eV off, or 0.43 without Cr on BN, which was 2.2 eV too low. Three more were stopped unfinished.", "properties": {"electron barrier": {"bar": "missed, with an error in a change of substrate of 0.63 eV, against a bar of 0.40 and 1.31 for predicting no change", "least_change_taken_as_resolved": "0.65 eV"}, "hole barrier": {"bar": "missed, with an error in a change of substrate of 0.80 eV, against a bar of 0.40 and 1.71 for predicting no change", "least_change_taken_as_resolved": "0.8 eV"}}, "failed": {"a barrier's change between two metals on one substrate": "an error of 0.44 eV, against a bar of 0.40 and 0.38 for predicting no change", "work of separation": "an error in a change of 1.04 J/m², against a bar of 0.45 and 0.54 for predicting no change"}}, "warnings": ["Nothing tests how far the two crystals would react in time, or whether this interface could be grown. Other faces, endings or oxygen contents can give very different values."], "caution": "Some of these results are doubtful; see the notes after them.", "substrate": {"formula": "MgSe2", "space_group": "Pa-3", "lattice_lengths_A": [6.441, 6.441, 6.441], "face": "(100)", "cells_in_the_ending": 1, "outer_planes_before_relaxing": "Se₂, Mg₂ at 0.7 Å, Se₂ at 1.4 Å", "on_the_relaxed_bare_face": "each element's outermost atom lies at a depth of 0.0 Å for Se and 0.9 Å for Mg", "hse06_gap_eV": 2.67, "r2scan_rvv10_gap_without_spin_orbit_coupling_eV": 2.09, "spin_orbit_coupling_included": true, "bare_ionisation_energy_eV": 5.95, "bare_electron_affinity_eV": 3.29}, "film": {"formula": "Al", "space_group": "Fm-3m", "lattice_lengths_A": [3.978, 3.978, 3.978], "face": "(100)", "cells_in_the_ending": 1, "outer_planes_before_relaxing": "Al, Al at 2.0 Å", "note": "The lattice lengths are the unstrained crystal's, and the bare levels the strained film's.", "bare_work_function_eV": 4.46}, "fit": "5 cells of Al(100) on 1 of MgSe₂(100), with [031] along [010], in 41.5 Å² and 66 atoms; the film is strained by +2.4% and +2.4% in the plane and −2.3% along its normal", "values": {"electron_barrier_eV": 2.11, "hole_barrier_eV": 0.55, "work_of_separation_J_per_m2": 1.32, "shortest_distance_across_A": 2.43, "interface_dipole_eV": -0.94}, "standard_errors": {}, "definitions": {"electron_barrier_eV": "The substrate's conduction edge less the Fermi level.", "hole_barrier_eV": "The Fermi level less the substrate's valence edge.", "work_of_separation_J_per_m2": "The energy to part the interface into two relaxed slabs, with the film still strained.", "shortest_distance_across_A": "The shortest distance between an atom of the substrate and one of the film.", "interface_dipole_eV": "How far joining raises the film's levels against the substrate's, from where a common vacuum level puts them."}, "search": ["the learned potential PET-MAD, with D3's dispersion, relaxed 32 placings, and has a work of separation of 1.53 J/m² for this one", "MgSe₂ ends, before relaxing and in one cell of its face, in Se₂, Mg₂ at 0.7 Å, Se₂ at 1.4 Å"], "other_endings": [], "bonding": "shortest distance across 2.43 Å (Al–Se, the film's atom first); contacts within 1.17 times their covalent radii and 0.7 Å of both atoms' shortest: Al–Se 14.5 per nm² at 2.43–2.72 Å", "structure": {"cell_A": [[6.441, 0.0, 0.0], [0.0, 6.441, 0.0], [0.0, 0.0, 43.2]], "symbols": "Se Se Mg Mg Se Se Se Se Mg Mg Se Se Se Se Mg Mg Se Se Se Se Mg Mg Se Se Se Se Mg Mg Se Se Se Se Mg Mg Se Se Al Al Al Al Al Al Al Al Al Al Al Al Al Al Al Al Al Al Al Al Al Al Al Al Al Al Al Al Al Al", "substrate_atoms": 36, "positions_from_the_learned_potential_A": [[3.93, 4.03, 6.62], [5.73, 0.81, 6.63], [6.32, 3.25, 7.55], [3.34, 0.03, 7.55], [2.53, 2.61, 7.94], [0.69, 5.83, 7.95], [3.93, 5.73, 9.98], [5.73, 2.51, 9.98], [0.03, 6.42, 10.57], [3.18, 3.2, 10.57], [2.53, 0.69, 11.3], [0.69, 3.91, 11.3], [3.91, 3.91, 13.15], [5.76, 0.69, 13.15], [0.0, 3.22, 13.83], [3.22, 0.0, 13.83], [2.53, 2.53, 14.52], [0.69, 5.76, 14.52], [3.91, 5.76, 16.37], [5.76, 2.53, 16.37], [0.0, 0.0, 17.05], [3.22, 3.22, 17.05], [2.53, 0.69, 17.74], [0.69, 3.91, 17.74], [3.94, 3.93, 19.54], [5.72, 0.72, 19.54], [6.41, 3.23, 20.37], [3.25, 0.0, 20.37], [2.52, 2.56, 20.88], [0.69, 5.8, 20.89], [3.49, 6.04, 22.99], [6.17, 2.82, 23.0], [5.87, 0.34, 22.92], [3.79, 3.56, 22.88], [2.62, 2.79, 25.18], [0.64, 5.84, 25.12], [6.2, 1.66, 36.58], [0.4, 3.6, 34.59], [6.2, 1.67, 32.61], [0.4, 3.6, 30.64], [6.27, 1.6, 28.72], [0.4, 3.61, 26.63], [1.05, 5.53, 36.58], [1.69, 1.02, 34.59], [1.05, 5.53, 32.61], [1.68, 1.01, 30.68], [1.0, 5.46, 28.68], [1.68, 0.98, 26.79], [3.62, 0.38, 36.58], [4.27, 2.31, 34.59], [3.62, 0.38, 32.61], [4.28, 2.32, 30.66], [3.56, 0.47, 28.73], [4.49, 2.32, 26.74], [4.91, 4.24, 36.58], [5.55, 6.17, 34.59], [4.91, 4.24, 32.61], [5.54, 6.17, 30.66], [4.92, 4.24, 28.65], [5.3, 6.21, 26.74], [2.33, 2.95, 36.58], [2.98, 4.89, 34.59], [2.34, 2.95, 32.61], [2.99, 4.88, 30.62], [2.36, 2.97, 28.71], [2.99, 4.86, 26.76]], "relaxed_positions_A": [[3.93, 4.03, 6.62], [5.73, 0.81, 6.63], [6.32, 3.25, 7.55], [3.34, 0.03, 7.55], [2.53, 2.61, 7.94], [0.69, 5.83, 7.95], [3.93, 5.73, 9.98], [5.73, 2.51, 9.98], [0.03, 6.42, 10.57], [3.18, 3.2, 10.57], [2.53, 0.69, 11.3], [0.69, 3.91, 11.3], [3.91, 3.91, 13.15], [5.76, 0.69, 13.15], [0.0, 3.22, 13.83], [3.22, 0.0, 13.83], [2.53, 2.53, 14.52], [0.69, 5.76, 14.52], [3.91, 5.76, 16.37], [5.76, 2.53, 16.37], [0.0, 0.0, 17.05], [3.22, 3.22, 17.05], [2.53, 0.69, 17.74], [0.69, 3.91, 17.74], [3.94, 3.95, 19.55], [5.72, 0.74, 19.55], [6.43, 3.24, 20.36], [3.24, 0.01, 20.36], [2.54, 2.57, 20.89], [0.68, 5.8, 20.9], [3.48, 6.06, 23.02], [6.19, 2.84, 23.03], [5.86, 0.37, 22.9], [3.82, 3.59, 22.85], [2.64, 2.75, 25.16], [0.63, 5.85, 25.12], [6.19, 1.65, 36.59], [0.4, 3.58, 34.6], [6.2, 1.65, 32.63], [0.4, 3.61, 30.66], [6.27, 1.58, 28.73], [0.39, 3.62, 26.66], [1.04, 5.52, 36.59], [1.69, 1.01, 34.6], [1.04, 5.52, 32.63], [1.68, 1.01, 30.7], [1.01, 5.47, 28.72], [1.69, 0.97, 26.78], [3.62, 0.36, 36.59], [4.26, 2.3, 34.6], [3.62, 0.36, 32.63], [4.27, 2.3, 30.69], [3.56, 0.45, 28.75], [4.45, 2.3, 26.78], [4.91, 4.23, 36.59], [5.55, 6.16, 34.6], [4.91, 4.23, 32.63], [5.55, 6.16, 30.69], [4.91, 4.23, 28.69], [5.33, 6.18, 26.79], [2.33, 2.94, 36.59], [2.97, 4.87, 34.6], [2.33, 2.94, 32.63], [2.98, 4.85, 30.65], [2.36, 2.96, 28.74], [2.99, 4.82, 26.77]], "largest_force_eV_per_A": 0.021}, "notes_on_the_results": {"known_limit": "Against measurements of liquid metals on crystals with a gap, this method's works of separation did worse than predicting no change. They are those of ideal, clean faces, and can be many times the measured ones, above all on diamond, SiC and nitrides. ", "warnings": ["The joined cell has rearranged, moving an atom of Se in MgSe₂ by 2.3 Å, and another search could end elsewhere.", "The crystals have begun to react or mix, and the values include that. These atoms have lost at least half of their shortest bonds to their own crystal, and are bonded to the other: 2 Se of MgSe₂ (from Mg to Al)."]}, "run_times": ["structure search with the learned potential PET-MAD and D3 (66 atoms): 115 s on 16 vCPUs (AMD EPYC).", "r²SCAN+rVV10 potentials and edges of a bulk crystal in our DFT code (12 atoms): 12 s on 16 vCPUs (Intel Xeon).", "HSE06 band edges of a bulk crystal in our DFT code (12 atoms): 14 s on 16 vCPUs (AMD EPYC).", "r²SCAN+rVV10 relaxation of a slab in our DFT code, 3 runs (30 to 66 atoms): 29 to 157 s each on 16 vCPUs (AMD EPYC, Intel Xeon).", "r²SCAN+rVV10 single point of a slab in our DFT code, 3 runs (30 to 66 atoms): 13 to 168 s each on 16 vCPUs (AMD EPYC, Intel Xeon)."]}